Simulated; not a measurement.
{"film": "amorphous In–Zn oxide (In:Zn = 1:2)", "defect": "an added N₂ molecule", "method": "Plane-wave PAW DFT in our DFT code, at the one k-point (¼, ¼, ¼) and at the film's own fixed lattice. r²SCAN found the structures, with the middle of a smooth cutoff at 330 eV in the searches and then at 540 eV. HSE06, DD-PBE0 and HISS are single points at those structures, at 510 eV. DD-PBE0 has 1/ε∞ = 0.249 of exact exchange, by the film's calculated ε∞, and HISS is a double range-separated hybrid. An even number of electrons was relaxed without spin, and then tested for a lower magnetic state in r²SCAN, but not in the hybrids. \"HSE06, relaxed\" is no single point, but has each structure converged again in HSE06. At each charge DFT relaxed starting structures about the site. Where a first round of those gave a form of the wanted sort, with an even number of electrons, a learned potential proposed more. The lowest form of that sort was taken, which needn't be the lowest in the cell. Where hops were searched, it then settled, step by step, into any lower minimum that it reaches with its charge kept, either over less than 0.2 eV or, if that minimum is no hop away, by a way no higher than its lowest hop. The film wasn't annealed about it. Only whole, neutral N₂ was searched. The first starts lay within about 3.5 Å of the chosen O, and were followed wherever they relaxed to. No dispersion correction was added, which would lower a molecule's energy in the film. Its turning and rattling are treated as harmonic vibrations, which is crude in a wide void. A formation energy counts from the free molecule at rest. A site that has no such form, as one that traps nothing, has no value. Two sites that lead to one form count once. Each quantity is over the sites that have it in all the methods shown, if there are at least four, and a method that lacks over a fifth of its sites isn't shown. Any groups are by the metals about the defect's anion, or for a level or a filling about the O that was taken out.", "film's_making": "The film is modelled by 7 cubic, periodic and stoichiometric cells of 156 atoms, with no surface and no hydrogen of their own. A learned potential cooled each from a melt, at 10 K/ps from 1,900 to 700 K, at no pressure. 1 more of this film's cells was dropped for beginning to crystallise. r²SCAN relaxed the cells to zero pressure, though a cube keeps a shear stress of about 1 GPa, and aged them: it put a vacancy (neutral, and +2) or a proton at each O, or a hydride beside each metal atom, relaxed, undid that and relaxed again, and kept any form that was over 0.04 eV lower with no O–O or metal–metal bond. A wider search can still find lower ones. A sputtered or ALD film isn't made so, and its structure may differ.", "known_errors": {"levels": "At 30 sites of ten such defects in three compositions, r²SCAN's search was repeated with up to twice the starts and other random shakes. Of their 55 forms, 51 kept their energy within 0.05 eV. The other four differed by 0.3 to 0.5 eV (20 to 35% of r²SCAN's mean gap), two each way, so a search can miss a lower form. In cells four times as large, relaxed again in r²SCAN at the lower cutoff and with no new search, 55 formation energies moved by 0.13 eV, and 39 levels by 0.12 (root mean squares; both about 9% of that gap). Those of charged added O, of two holes and of two trapped electrons moved by up to 0.5. At the same structures, 16 r²SCAN levels differed in VASP by 0.04 eV, and 47 formation energies by 0.08 (root mean squares; 3 and 6% of that gap)."}, "lab_check": {"levels": "No energy or level of this defect in an amorphous film was compared with a measurement, so those and their trends with composition are unchecked."}, "density_g/cm³": 6.17, "sites": "7 in 7 cells, each an O that was chosen beside its cell's widest void", "of_which_are_in_a_lower_form_of_their_cell,_to_which_the_defect_led,_and_needn't_be_typical": 1, "of_which_had_their_hops_searched,_and_so_could_settle_lower": 6, "mean_gap_eV": {"r²SCAN": 0.96, "HSE06": 2.06, "DD-PBE0": 2.74, "HISS": 2.96, "HSE06, relaxed": 2.12}, "the formation energy at charge 0, in eV": {"sites": 7, "mean": {"r²SCAN": 1.28, "HSE06": 1.7, "DD-PBE0": 1.68, "HISS": 1.53, "HSE06, relaxed": 1.7}, "standard_deviation": {"r²SCAN": 0.46, "HSE06": 0.49, "DD-PBE0": 0.49, "HISS": 0.53, "HSE06, relaxed": 0.48}, "least": {"r²SCAN": 0.73, "HSE06": 1.12, "DD-PBE0": 1.1, "HISS": 1.0, "HSE06, relaxed": 1.12}, "most": {"r²SCAN": 2.23, "HSE06": 2.71, "DD-PBE0": 2.69, "HISS": 2.67, "HSE06, relaxed": 2.7}}}